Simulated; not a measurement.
{"formula": "EuAcS2", "space_group": "P4/mmm", "property": "magnetic ground state among collinear orders", "method": {"name": "r²SCAN+rVV10", "program": "dft", "known_error": "On compounds whose moments are Eu's in our tests, it told rightly whether a magnet has a net moment or is an antiferromagnet in 40 of 65, gave a net moment to 25 of the 51 antiferromagnets, and gave moments to all 6 that have no magnetic order."}, "notes": ["The moments are spins alone, and a site's is that within a sphere whose radius is about 0.4 of its atom's shortest bond.", "The values with spin–orbit coupling rest on a further run, with no atom moved and the spins started along c. All the others leave it out.", "r²SCAN puts Eu's filled 4f levels too high, which narrows the gap of a compound of divalent Eu or closes it, and its volume can be 5% too small."], "caution": "Some of these results are doubtful; see the notes after them.", "values": {"magnetic_order": "antiferromagnetic", "kind_of_order_is_decided_in_this_method": true, "net_moment_μB_per_formula_unit": 0.0, "site_moments_μB": {"Eu": [6.82, -6.82]}, "with_spin_orbit": {"sizes_of_spin_moments_μB": {"Eu": 6.78}}, "without_it_on_the_same_k_points": {"sizes_of_spin_moments_μB": {"Eu": 6.82}}, "list_of_orders": [{"order": "the ground state's order (spins opposed in half of the Eu–Eu pairs at 4.23 Å and 2/3 at 5.98 Å)", "energy_meV_per_magnetic_atom": -7.1}, {"order": "spins opposed in none of the Eu–Eu pairs at 4.23 Å and 1/3 at 5.98 Å", "energy_meV_per_magnetic_atom": -5.2}, {"order": "parallel spins", "energy_meV_per_magnetic_atom": 0}, {"order": "spins opposed in half of the Eu–Eu pairs at 4.23 Å and all at 5.98 Å", "energy_meV_per_magnetic_atom": 1.4}]}, "structure": {"cell": {"a": 4.229, "c": 5.974}, "sites": [["Eu", "1a", 0, 0, 0], ["Ac", "1d", 0.5, 0.5, 0.5], ["S", "1b", 0, 0, 0.5], ["S", "1c", 0.5, 0.5, 0]], "relaxed_in": "r²SCAN+rVV10", "starting_structure": "a guess, made by putting other elements into another crystal's structure, and relaxing or resizing it with learned potentials"}, "ground_state": {"method": "r²SCAN+rVV10", "program": "dft", "energy_above_hull_meV_per_atom": 12}, "notes_on_the_results": {"notes": ["By their coarse meshes of k-points, the list's energies can be several meV off.", "Spins are opposed in half of the Eu–Eu pairs at 4.23 Å and in 2/3 at 5.98 Å. The spins form alternating (100) layers, 4.2 Å apart. The pairs that S bridges at over 140° are Eu–S–Eu at 5.98 Å (180°), 2/3 opposed.", "This is the lowest state found from six collinear starts. The list's distances and energies, per Eu, are from rougher runs with fewer k-points, on the structure relaxed from parallel spins. With the full k-points, and relaxed only where that promised a gain, this state lies 5.7 meV per Eu below parallel spins. Relaxing this order promised next to no gain, so its structure is the one to which the parallel start relaxed. The list leaves out further states, from +2.4 up.", "r²SCAN+rVV10 can choose the wrong magnetic order in a metal."]}}